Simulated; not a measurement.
{"formula": "Ca5Cu4", "space_group": "P2_1/c", "property": "orbital make-up of the electronic states", "method": {"name": "r²SCAN, with Löwdin's projections of the states", "program": "our DFT code", "known_error": "In our tests on 61 crystals, our DFT code and VASP agreed within 0.05 eV on a centre and 1 point on a share nine times in ten, but another choice of orbitals often changes a share by 10 to 60% of itself, and typically moves a centre by 0.1 eV, or by 0.3 for an early metal's d and 0.7 for a metal's p."}, "notes": ["Our DFT code projects the states on free atoms' orbitals, made orthogonal by Löwdin's method, and our own script averages over energy, so counts and shares are approximate.", "A shell's centre is the mean energy of the middle 80% of its filled states, over all its element's atoms, and its marks are the means around their 10% and 90% points. Its count includes its share of the bonds, so a formally empty shell has one too.", "Energies are from the Fermi level, and states are counted down to −12 eV. A shell may have gaps between its marks, so its centre is a mean and needn't be a level. Weight in a distant band can pull a mark far out, and the centre too.", "Densities of states are of both spins, and are converged to about 5%, except beside narrow peaks and in dips. Those at the Fermi level are averaged over about 0.1 eV, so beside a steep edge they take in its tail.", "The empty d shell of Ca is projected on for the shares, and not for the counts.", "The d shell of Ca is wide enough to take in part of the neighbours' states, so its weight at the Fermi level can be too high."], "caution": "Some of these results are doubtful; see the notes after them.", "values": {"filled_shells": {"Cu 3d": {"electrons_per_atom": 9.9, "centre_eV": -2.96, "lower_mark_eV": -3.4, "upper_mark_eV": -2.5}}, "states_at_the_fermi_level_per_eV_per_atom": 0.5, "mean_states_per_eV_per_atom_in_ranges_from_the_fermi_level": {"−1.5 to 0 eV": 0.42, "−0.3 to 0 eV": 0.55, "0 to 0.3 eV": 0.54, "0 to 1.5 eV": 0.86}, "shares_at_the_fermi_level_percent": {"Ca 3d": 48, "Cu 3d": 4, "the rest": 49}, "states_at_the_fermi_level_per_eV_per_atom_of_its_element": {"Ca 3d": 0.43, "Cu 3d": 0.044}}, "structure": {"cell": {"a": 7.848, "b": 7.806, "c": 7.718, "beta": 105.41}, "sites": [["Ca", "2a", 0, 0, 0], ["Ca", "4e", 0.2644, 0.1765, 0.7446], ["Ca", "4e", 0.2975, 0.6802, 0.9055], ["Cu", "4e", 0.0029, 0.6095, 0.1097], ["Cu", "4e", 0.4155, 0.0226, 0.1058]], "relaxed_in": "r²SCAN", "starting_structure": "a guess, made by putting other elements into another crystal's structure, and relaxing or resizing it with learned potentials"}, "ground_state": {"method": "r²SCAN", "program": "our DFT code", "energy_above_hull_meV_per_atom": 39, "magnetic_order": "none"}, "notes_on_the_results": {"notes": ["Within 1.5 eV of the Fermi level the density of states, per eV and atom and averaged over about 0.1 eV, is highest (1.10) at +1.35 eV. Within 1.5 eV of the Fermi level it is lowest (0.29) at the lower end of that range.", "The rest of the states lies in shells that aren't named, such as most elements' outer s, or in no orbital, as between the atoms. At the Fermi level it is so large that the named shells are a poor description. Most metals' empty p shells aren't projected on, so their neighbours' counts and shares take in part of that weight."]}, "run_times": {"this_property": ["Our DFT code, r²SCAN single point with density of states, 2 runs (18 atoms, 5×5×5 k-mesh, 9×9×9 k-mesh for the density of states): 52 to 55 s each on 16 vCPUs (AMD EPYC).", "Of these, the runs added for the analysis of the shells (methods run: r²SCAN) used 14 vCPU-minutes.", "Of these, the runs added for the analysis of the Fermi level (methods run: r²SCAN) used 15 vCPU-minutes.", "A calculation may also rest on runs that weren't added for it."]}}